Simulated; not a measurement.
{"series": "Diffusion of Rh along the Σ3 (112)[1-10] symmetric tilt boundary of metals", "what_changes": "the host", "about": "These values are gathered from the members' own records, and the series may have further members that aren't given here. A pair of members is compared in the methods that have both. The methods disagree on it if two put it in opposite orders, each by more than any stated margin, and it's otherwise too close to tell if one is within that margin. Signs are counted likewise. A percentage is null where the mean size is within the margin. Agreement between methods doesn't show that they're right.", "quantities": [{"quantity": "activation energy in the easiest direction, in eV", "methods_and_checks": ["r²SCAN forms and saddles in the DFT code, from a learned potential's search, with the other methods as single points on those structures, scaled to their own lattices. They're at 0 K, with one defect in a small periodic cell. Each activation energy counts from the lowest state in its own cell, so a boundary that binds the mover can have a higher one than the crystal and still carry more. H, B, C, N and O were made to travel only as interstitials. This sort missed its lab check, of activation energies in metals. Differences between guests in one metal were off by 0.41 eV, or 148% of their measured size. Differences between metals' self-diffusion were off by 0.50 eV, or 54% of their measured size. Most guests' measurements are of the triple product, which includes segregation, and were compared with the route's top over the guest in the perfect crystal. The median of three of our higher-energy boundaries stood for a polycrystal. Each was taken in its easiest direction, though a real polycrystal needs the harder ones too."], "members": [{"member": "Cu (fcc)", "r²SCAN": 1.44, "PBEsol": 1.54, "RPBE": 1.25}, {"member": "Mo (bcc)", "r²SCAN": 3.88, "PBEsol": 3.78, "RPBE": 3.52}], "agreement": {"margin": 0.05, "all methods": {"on_each_member's_sign": {"agree": 2, "disagree": 0}, "on_each_pair's_order": {"agree": 1, "disagree": 0}}, "PBEsol against r²SCAN": {"on_each_member's_sign": {"agree": 2, "disagree": 0}, "on_each_pair's_order": {"agree": 1, "disagree": 0}, "mean_difference": 0.0, "mean_absolute_difference_as_percent_of_the_mean_size": 3.8, "mean_absolute_difference_in_changes_between_members_as_percent_of_their_mean_size": 8.2}, "RPBE against r²SCAN": {"on_each_member's_sign": {"agree": 2, "disagree": 0}, "on_each_pair's_order": {"agree": 1, "disagree": 0}, "mean_difference": -0.275, "mean_absolute_difference_as_percent_of_the_mean_size": 10.3, "mean_absolute_difference_in_changes_between_members_as_percent_of_their_mean_size": 7.0}}}, {"quantity": "segregation energy of the lowest state, in eV (negative where it's bound)", "methods_and_checks": ["r²SCAN forms and saddles in the DFT code, from a learned potential's search, with the other methods as single points on those structures, scaled to their own lattices. They're at 0 K, with one defect in a small periodic cell. Each activation energy counts from the lowest state in its own cell, so a boundary that binds the mover can have a higher one than the crystal and still carry more. H, B, C, N and O were made to travel only as interstitials. This sort missed its lab check, of activation energies in metals. Differences between guests in one metal were off by 0.41 eV, or 148% of their measured size. Differences between metals' self-diffusion were off by 0.50 eV, or 54% of their measured size. Most guests' measurements are of the triple product, which includes segregation, and were compared with the route's top over the guest in the perfect crystal. The median of three of our higher-energy boundaries stood for a polycrystal. Each was taken in its easiest direction, though a real polycrystal needs the harder ones too."], "members": [{"member": "Cu (fcc)", "r²SCAN": -0.08, "PBEsol": -0.08, "RPBE": -0.04}, {"member": "Mo (bcc)", "r²SCAN": -0.55, "PBEsol": -0.53, "RPBE": -0.51}], "agreement": {"margin": 0.05, "all methods": {"on_each_member's_sign": {"agree": 1, "disagree": 0, "too_close_to_tell": 1}, "on_each_pair's_order": {"agree": 1, "disagree": 0}}, "PBEsol against r²SCAN": {"on_each_member's_sign": {"agree": 2, "disagree": 0}, "on_each_pair's_order": {"agree": 1, "disagree": 0}, "mean_difference": 0.01, "mean_absolute_difference_as_percent_of_the_mean_size": 3.2, "mean_absolute_difference_in_changes_between_members_as_percent_of_their_mean_size": 4.3}, "RPBE against r²SCAN": {"on_each_member's_sign": {"agree": 1, "disagree": 0, "too_close_to_tell": 1}, "on_each_pair's_order": {"agree": 1, "disagree": 0}, "mean_difference": 0.04, "mean_absolute_difference_as_percent_of_the_mean_size": 12.7, "mean_absolute_difference_in_changes_between_members_as_percent_of_their_mean_size": 0.0}}}, {"quantity": "activation energy in the easiest direction less the perfect crystal's, in eV", "methods_and_checks": ["r²SCAN forms and saddles in the DFT code, from a learned potential's search, with the other methods as single points on those structures, scaled to their own lattices. They're at 0 K, with one defect in a small periodic cell. Each activation energy counts from the lowest state in its own cell, so a boundary that binds the mover can have a higher one than the crystal and still carry more. H, B, C, N and O were made to travel only as interstitials. This sort missed its lab check, of activation energies in metals. Differences between guests in one metal were off by 0.41 eV, or 148% of their measured size. Differences between metals' self-diffusion were off by 0.50 eV, or 54% of their measured size. Most guests' measurements are of the triple product, which includes segregation, and were compared with the route's top over the guest in the perfect crystal. The median of three of our higher-energy boundaries stood for a polycrystal. Each was taken in its easiest direction, though a real polycrystal needs the harder ones too."], "members": [{"member": "Cu (fcc)", "r²SCAN": -0.95, "PBEsol": -0.95, "RPBE": -0.86}, {"member": "Mo (bcc)", "r²SCAN": 0.01, "PBEsol": 0.08, "RPBE": 0.06}], "agreement": {"margin": 0.05, "all methods": {"on_each_member's_sign": {"agree": 1, "disagree": 0, "too_close_to_tell": 1}, "on_each_pair's_order": {"agree": 1, "disagree": 0}}, "PBEsol against r²SCAN": {"on_each_member's_sign": {"agree": 1, "disagree": 0, "too_close_to_tell": 1}, "on_each_pair's_order": {"agree": 1, "disagree": 0}, "mean_difference": 0.035, "mean_absolute_difference_as_percent_of_the_mean_size": 7.3, "mean_absolute_difference_in_changes_between_members_as_percent_of_their_mean_size": 7.3}, "RPBE against r²SCAN": {"on_each_member's_sign": {"agree": 1, "disagree": 0, "too_close_to_tell": 1}, "on_each_pair's_order": {"agree": 1, "disagree": 0}, "mean_difference": 0.07, "mean_absolute_difference_as_percent_of_the_mean_size": 14.6, "mean_absolute_difference_in_changes_between_members_as_percent_of_their_mean_size": 4.2}}}, {"quantity": "activation energy of that mover's dilute flux in the easiest direction less the perfect crystal's, in eV (with the segregation energy counted)", "methods_and_checks": ["r²SCAN forms and saddles in the DFT code, from a learned potential's search, with the other methods as single points on those structures, scaled to their own lattices. They're at 0 K, with one defect in a small periodic cell. Each activation energy counts from the lowest state in its own cell, so a boundary that binds the mover can have a higher one than the crystal and still carry more. H, B, C, N and O were made to travel only as interstitials. This sort missed its lab check, of activation energies in metals. Differences between guests in one metal were off by 0.41 eV, or 148% of their measured size. Differences between metals' self-diffusion were off by 0.50 eV, or 54% of their measured size. Most guests' measurements are of the triple product, which includes segregation, and were compared with the route's top over the guest in the perfect crystal. The median of three of our higher-energy boundaries stood for a polycrystal. Each was taken in its easiest direction, though a real polycrystal needs the harder ones too."], "members": [{"member": "Cu (fcc)", "r²SCAN": -1.03, "PBEsol": -1.03, "RPBE": -0.9}, {"member": "Mo (bcc)", "r²SCAN": -0.54, "PBEsol": -0.45, "RPBE": -0.45}], "agreement": {"margin": 0.05, "all methods": {"on_each_member's_sign": {"agree": 2, "disagree": 0}, "on_each_pair's_order": {"agree": 1, "disagree": 0}}, "PBEsol against r²SCAN": {"on_each_member's_sign": {"agree": 2, "disagree": 0}, "on_each_pair's_order": {"agree": 1, "disagree": 0}, "mean_difference": 0.045, "mean_absolute_difference_as_percent_of_the_mean_size": 5.7, "mean_absolute_difference_in_changes_between_members_as_percent_of_their_mean_size": 18.4}, "RPBE against r²SCAN": {"on_each_member's_sign": {"agree": 2, "disagree": 0}, "on_each_pair's_order": {"agree": 1, "disagree": 0}, "mean_difference": 0.11, "mean_absolute_difference_as_percent_of_the_mean_size": 14.0, "mean_absolute_difference_in_changes_between_members_as_percent_of_their_mean_size": 8.2}}}]}